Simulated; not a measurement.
{"series": "Adsorption of the hydrides of group 15 on Si(111), with one CH₃ on each top Si atom", "what_changes": "the element", "about": "These values are gathered from the members' own records, and the series may have further members that aren't given here. A pair of members is compared in the methods that have both. The methods disagree on it if two put it in opposite orders, each by more than any stated margin, and it's otherwise too close to tell if one is within that margin. Signs are counted likewise. A percentage is null where the mean size is within the margin. Agreement between methods doesn't show that they're right.", "quantities": [{"quantity": "adsorption energy, in eV", "methods_and_checks": ["Plane-wave PAW DFT, with one adsorbate in a periodic slab's cell. A learned potential proposed the poses, r²SCAN+rVV10 relaxed the best, and the other functionals took its lowest structure, which they relaxed again on metals and left as it was elsewhere, so another form may be lower in them. Each value is for the lowest structure found in which the adsorbate stays whole, counted from the clean slab and the free adsorbate, and is negative for binding. A member that reacted in every start, or in effect in its lowest structure, is missing. Reactions weren't searched for and no barrier was calculated, so a member with no remark on a lower product may be only metastable too. Members can also differ in their cell, as each one's coverage shows, and unlike surfaces in their slab's thickness and in how fully they're ended."], "members": [{"member": "NH3", "note": "0.9 per nm²; no bond to the surface; its class is unchecked against measurements", "r²SCAN+rVV10": -0.13, "rev-vdW-DF2": -0.12, "RPBE-D3": -0.13, "HSE06-D3": -0.13, "ωB97M-V": -0.14}, {"member": "PH3", "note": "0.9 per nm²; no bond to the surface; its class is unchecked against measurements", "r²SCAN+rVV10": -0.14, "rev-vdW-DF2": -0.14, "RPBE-D3": -0.14, "HSE06-D3": -0.17, "ωB97M-V": -0.16}, {"member": "AsH3", "note": "0.9 per nm²; no bond to the surface; its class is unchecked against measurements", "r²SCAN+rVV10": -0.15, "rev-vdW-DF2": -0.14, "RPBE-D3": -0.16, "HSE06-D3": -0.19, "ωB97M-V": -0.17}], "agreement": {"margin": 0.05, "all methods": {"on_each_member's_sign": {"agree": 3, "disagree": 0}, "on_each_pair's_order": {"agree": 0, "disagree": 0, "too_close_to_tell": 3}}, "rev-vdW-DF2 against r²SCAN+rVV10": {"on_each_member's_sign": {"agree": 3, "disagree": 0}, "on_each_pair's_order": {"agree": 0, "disagree": 0, "too_close_to_tell": 3}, "mean_difference": 0.00667, "mean_absolute_difference_as_percent_of_the_mean_size": 4.8, "mean_absolute_difference_in_changes_between_members_as_percent_of_their_mean_size": null}, "RPBE-D3 against r²SCAN+rVV10": {"on_each_member's_sign": {"agree": 3, "disagree": 0}, "on_each_pair's_order": {"agree": 0, "disagree": 0, "too_close_to_tell": 3}, "mean_difference": -0.00333, "mean_absolute_difference_as_percent_of_the_mean_size": 2.4, "mean_absolute_difference_in_changes_between_members_as_percent_of_their_mean_size": null}, "HSE06-D3 against r²SCAN+rVV10": {"on_each_member's_sign": {"agree": 3, "disagree": 0}, "on_each_pair's_order": {"agree": 0, "disagree": 0, "too_close_to_tell": 3}, "mean_difference": -0.0233, "mean_absolute_difference_as_percent_of_the_mean_size": 16.7, "mean_absolute_difference_in_changes_between_members_as_percent_of_their_mean_size": null}, "ωB97M-V against r²SCAN+rVV10": {"on_each_member's_sign": {"agree": 3, "disagree": 0}, "on_each_pair's_order": {"agree": 0, "disagree": 0, "too_close_to_tell": 3}, "mean_difference": -0.0167, "mean_absolute_difference_as_percent_of_the_mean_size": 11.9, "mean_absolute_difference_in_changes_between_members_as_percent_of_their_mean_size": null}}}]}